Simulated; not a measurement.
{"property": "nucleation of a metal on a surface: a small cluster", "metal": "Co", "atoms": 2, "substrate": "Si(110), with one H on each top Si atom", "series": ["Co clusters on Si(110), with one H on each top Si atom, by the number of atoms", "Clusters of 2 atoms on Si(110), with one H on each top Si atom, by the metal", "Clusters of 2 Co atoms, by the substrate"], "slab": "The slab was cut from the bulk crystal, with 5 atomic layers and an H-capped back. The lowest layer and its H are held. Its cell has 84 atoms.", "method": "Plane-wave PAW DFT, with a dipole correction, a 2×2 k-mesh shifted off Γ and 0.03 eV of Gaussian smearing, from which the energies are extrapolated to none. r²SCAN+rVV10 (cutoff 510 eV) chose the structures. PBEsol (510 eV) and rev-vdW-DF2 (510 eV) relaxed those again wherever they give a value, with no wider search. All are on r²SCAN+rVV10's lattice. HSE06+D3(BJ) (510 eV) gives single points on r²SCAN+rVV10's structures. In the DFT code each final energy had a search for lower electronic states with collinear spins, which doesn't try every magnetic order. There is no spin–orbit, zero-point or thermal term, and no vibrations were calculated. The free atom is in each method's lowest state, which needn't be the real atom's.", "search": "The learned potentials PET-MAD-S v1.6.0 and PET-OMat-S v1.0.0 (with D3) and a third one relaxed 486 random, grown and altered starts, some of them as deep as the lone adatom, and any that split or came within 4.3 Å of its periodic image was dropped. r²SCAN+rVV10 at 450 eV on a 1×1 k-mesh shifted off Γ began to relax 15 of their low structures, and went on with 8, of which 2 had the full settings. A potential also chose some of the relaxations' steps, but every structure here ends on DFT's own forces (at most 0.06 eV/Å, or 0.08 in the other relaxed methods). The lone adatom was relaxed from a structure that another search had found.", "definitions": "On the learned potentials most of this metal's clusters break bonds of this surface, so flat and heaped ones aren't compared. The energies are of the lowest structure that was met by relaxing clusters onto the surface, and include any reaction, so the binding against free atoms is only a lower bound. A positive binding is a gain.", "known_errors": "This method missed our own marks against measurements. In r²SCAN+rVV10, dimers' binding on metals had a median error of 47% (0.09 eV; always guessing the measured median gives 34%), too strong in 6 of 14, with the right sign in 10 of 11 changes over 0.1 eV. Lone atoms' binding, nearly all on metals, had a median error of 26% (0.53 eV; always guessing the measured median gives 15%), too strong in 21 of 26, with the right sign in 48 of 62 changes over 0.1 eV. Whether the flat cluster of six is the lower gave the observed wetting in 50 of 59 pairs, and wrongly said 'wets' in 9 and 'does not wet' in 0, while guessing that metals alone are wetted gets 50. No nitride, silica or passivated face was among these. A search of twice the effort from another seed, on 5 random pairs of this sort, ended over 0.1 eV lower for 3 of 10 structures and as much higher for 1 (by at most 0.6 eV, or 4% of that one's binding against free atoms).", "doubts": ["Some of these results are doubtful; see the notes after them."], "energies_eV": {"binding per atom, against lone adatoms": {"r²SCAN+rVV10": 0.15, "PBEsol": 0.29, "rev-vdW-DF2": 0.27, "HSE06+D3(BJ)": 0.1}, "energy per atom over the bulk metal": {"r²SCAN+rVV10": 1.44, "PBEsol": 0.94, "rev-vdW-DF2": 1.32}, "binding per atom, against free atoms": {"r²SCAN+rVV10": 3.46, "PBEsol": 4.88, "rev-vdW-DF2": 3.85, "HSE06+D3(BJ)": 2.41}}, "agreement_on_the_sign": {"binding per atom, against lone adatoms": "all 4 methods agree"}, "structures_in_r²SCAN+rVV10": {"surface_cell_ang": [[11.53, 0.0], [0.0, 10.87]], "lowest": {"shape": "a line", "raised_atoms": 0, "distances_between_neighbours_ang": [2.65], "each_atom's_nearest_in_the_slab_ang": ["Si 2.30, Si 2.33, Si 2.47, Si 2.49, Si 2.51, Si 2.60", "Si 2.30, Si 2.33, Si 2.47, Si 2.48, Si 2.51, Si 2.60"], "heights_over_the_clean_slab's_highest_atom_but_H_ang": [-3.89, -3.89], "largest_move_of_a_slab_atom_but_H_ang": 0.17, "bader_charge_e": -0.03, "atoms'_Hirshfeld_moments_muB": [1.0, 1.0], "moment_of_the_cell_muB": 2.0, "highest_filled_and_lowest_empty_level_on_the_mesh_from_the_vacuum_eV": [-4.27, -3.84], "binding_within_the_cluster_lifted_off_and_frozen_eV": 1.58, "binding_of_that_frozen_cluster_to_the_slab_eV": 5.33, "distance_to_its_periodic_image_ang": 9.1, "atoms_from_its_middle_ang": ["Co 0.91 -0.96 0.00", "Co -0.91 0.96 0.00"], "nearest_slab_atoms_ang": ["Si -1.03 -2.19 0.02", "Si 1.03 2.19 0.02", "Si 2.95 -2.09 0.03", "Si -2.95 2.09 0.03", "Si 0.96 -3.43 0.05", "Si -0.97 3.44 0.05", "Si -0.94 -0.73 -1.82", "Si 0.94 0.74 -1.81", "Si -0.94 -0.72 1.86", "Si 0.93 0.73 1.86", "Si 2.87 -0.68 -1.85", "Si -2.87 0.69 -1.85", "Si 2.86 -0.67 1.88", "Si -2.87 0.67 1.88"]}}, "states_in_HSE06+D3(BJ)": {"lowest": {"moment_of_the_cell_muB": 2.0, "highest_filled_and_lowest_empty_level_on_the_mesh_from_the_vacuum_eV": [-4.45, -3.18]}, "clean slab": {"band_edges_from_the_vacuum_on_a_2x2_mesh_through_Gamma_eV": [-5.05, -3.4]}}, "lone_adatom": {"binding_against_the_free_atom_eV": {"r²SCAN+rVV10": 3.3, "PBEsol": 4.59, "rev-vdW-DF2": 3.59, "HSE06+D3(BJ)": 2.31}, "in_r²SCAN+rVV10": {"each_atom's_nearest_in_the_slab_ang": ["Si 2.38, Si 2.39, Si 2.39, Si 2.41, Si 2.66, Si 2.67"], "heights_over_the_clean_slab's_highest_atom_but_H_ang": [-3.79], "largest_move_of_a_slab_atom_but_H_ang": 0.05, "bader_charge_e": 0.07, "atoms'_Hirshfeld_moments_muB": [1.0], "moment_of_the_cell_muB": 1.0, "highest_filled_and_lowest_empty_level_on_the_mesh_from_the_vacuum_eV": [-4.21, -3.62]}}, "free_atom's_unpaired_electrons": {"r²SCAN+rVV10": 3.0, "PBEsol": 3.0, "rev-vdW-DF2": 3.0, "HSE06+D3(BJ)": 3.0}, "bulk_metal_cohesive_energy_eV": {"r²SCAN+rVV10": 4.89, "PBEsol": 5.82, "rev-vdW-DF2": 5.17}, "fcc_Co_over_the_hcp_that_is_the_reference_eV": {"r²SCAN+rVV10": -0.04, "PBEsol": 0.02, "rev-vdW-DF2": 0.02}, "clean_slab_in_r²SCAN+rVV10": {"band_edges_from_the_vacuum_on_a_2x2_mesh_through_Gamma_eV": [-4.82, -3.58]}, "notes_on_the_results": {"doubts": ["The lone adatom lies 3.8 Å below the slab's highest atom but H, and so in the surface or a hollow of it.", "An atom of the lowest cluster lies 3.9 Å below the slab's highest atom but H, and so in the surface or a hollow of it.", "The cluster that the energies use lies wholly beneath the slab's top layer, so they say nothing of how the metal binds to this surface or wets it.", "On the learned potentials, bonds of the slab parted under 97% of the clusters of four that were let down on it. Such structures are many, so a lower one may well have been missed, for the lone adatom too."]}, "run_times": ["relaxations with a learned potential, and not DFT, 3 runs (85 to 86 atoms): 7 to 9 s each on one shared H100.", "search for a cluster's structures on the learned potential PET-MAD-S v1.6.0, 2 runs (85 to 86 atoms): 538 to 845 s each on 8 vCPUs (AMD EPYC).", "search for a cluster's structures on the learned potential PET-OMat-S v1.0.0, 2 runs (85 to 86 atoms): 345 to 694 s each on 8 vCPUs (AMD EPYC).", "r²SCAN+rVV10 points of a first look at a cluster, in the DFT code, 11 runs (85 to 86 atoms): 68 to 263 s each on 8 vCPUs (AMD EPYC, AMD EPYC 9755, Intel Xeon).", "r²SCAN+rVV10 points of a first look at a cluster (first steps chosen on PET-MAD-S v1.6.0, corrected to them), in the DFT code, 2 runs (85 to 86 atoms): 275 to 283 s each on 8 vCPUs (Intel Xeon).", "r²SCAN+rVV10 points of a first look at a cluster (first steps chosen on PET-OMat-S v1.0.0, corrected to them), in the DFT code, 3 runs (85 to 86 atoms): 114 to 297 s each on 8 vCPUs (AMD EPYC, AMD EPYC 9755, Intel Xeon).", "r²SCAN+rVV10 points that relax a cluster (first steps chosen on PET-OMat-S v1.0.0, corrected to them), in the DFT code, 2 runs (86 atoms): 153 to 189 s each on 8 vCPUs (Intel Xeon).", "r²SCAN+rVV10 points that relax a cluster (first steps chosen on PET-MAD-S v1.6.0, corrected to them), in the DFT code, 2 runs (85 to 86 atoms): 87 to 124 s each on 8 vCPUs (AMD EPYC, Intel Xeon).", "r²SCAN+rVV10 points that relax a cluster, in the DFT code, 2 runs (85 to 86 atoms): 79 to 135 s each on 8 vCPUs (AMD EPYC, Intel Xeon).", "r²SCAN+rVV10 points that relax a cluster, with the search for lower states (first steps chosen on PET-MAD-S v1.6.0, corrected to them), in the DFT code, 2 runs (85 to 86 atoms): 220 to 621 s each on 16 vCPUs (AMD EPYC, Intel Xeon).", "search for a cluster's structures at the lone adatom's depth, on the learned potential PET-MAD-S v1.6.0, 2 runs (86 atoms): 80 to 133 s each on 16 vCPUs (AMD EPYC, Intel Xeon).", "search for a cluster's structures at the lone adatom's depth, on the learned potential PET-OMat-S v1.0.0, 2 runs (86 atoms): 65 to 77 s each on 16 vCPUs (Intel Xeon).", "r²SCAN+rVV10 points of a first look at a cluster (first steps chosen on PET-MAD-S v1.6.0, corrected to them), in the DFT code, 4 runs (86 atoms): 19 to 20 s each on one H100.", "r²SCAN+rVV10 points of a first look at a cluster (first steps chosen on PET-OMat-S v1.0.0, corrected to them), in the DFT code, 2 runs (86 atoms): 22 to 25 s each on one H100.", "r²SCAN+rVV10 points that relax a cluster (first steps chosen on PET-OMat-S v1.0.0, corrected to them), in the DFT code (86 atoms): 37 s on one H100.", "r²SCAN+rVV10 points that relax a cluster (first steps chosen on PET-MAD-S v1.6.0, corrected to them), in the DFT code, 2 runs (86 atoms): 23 to 31 s each on one H100.", "r²SCAN+rVV10 points that relax a cluster, with the search for lower states (first steps chosen on PET-OMat-S v1.0.0, corrected to them), in the DFT code (86 atoms): 38 s on one H100.", "PBEsol points that relax a cluster, with the search for lower states (first steps chosen on PET-OMat-S v1.0.0, corrected to them), in the DFT code (86 atoms): 34 s on one H100.", "rev-vdW-DF2 points that relax a cluster, with the search for lower states (first steps chosen on PET-OMat-S v1.0.0, corrected to them), in the DFT code (86 atoms): 46 s on one H100.", "HSE06+D3(BJ) single point of a cluster on its slab, with the search for lower states, in the DFT code, 2 runs (85 to 86 atoms): 67 to 69 s each on one H100.", "r²SCAN+rVV10 single points of a cluster lifted off its slab, with the search for lower states, in the DFT code (2 atoms): 20 s on one H100.", "r²SCAN+rVV10 relaxation of a clean slab (84 atoms): 176 s on 16 vCPUs (AMD EPYC 9755).", "test of whether clusters break a slab's bonds, on the learned potential PET-MAD-S v1.6.0 (88 atoms): 165 s on 4 vCPUs (Intel Xeon).", "test of whether clusters break a slab's bonds, on the learned potential PET-OMat-S v1.0.0 (88 atoms): 136 s on 4 vCPUs (Intel Xeon).", "drawing of a cluster's random starts, 5 runs (85 to 87 atoms): 3 to 4 s each on 4 vCPUs (AMD EPYC).", "r²SCAN+rVV10 points that relax a cluster, with the search for lower states, in the DFT code (85 atoms): 221 s on 16 vCPUs (Intel Xeon 6975P-C).", "PBEsol relaxation of a clean slab, 2 runs (84 atoms): 14 to 69 s each on 16 vCPUs (Intel Xeon, Intel Xeon 6975P-C).", "PBEsol points that relax a cluster, with the search for lower states, in the DFT code (85 atoms): 225 s on 16 vCPUs (Intel Xeon).", "rev-vdW-DF2 relaxation of a clean slab, 2 runs (84 atoms): 18 to 80 s each on 16 vCPUs (AMD EPYC).", "rev-vdW-DF2 points that relax a cluster, with the search for lower states, in the DFT code (85 atoms): 212 s on 16 vCPUs (Intel Xeon).", "HSE06+D3(BJ) single point of a cluster on its slab, with the search for lower states, in the DFT code (85 atoms): 1,098 s on 32 vCPUs (AMD EPYC 9755).", "r²SCAN+rVV10 points that relax a cluster, with the search for lower states, in the DFT code (85 atoms): 19 s on one H100.", "PBEsol points that relax a cluster, with the search for lower states, in the DFT code (85 atoms): 28 s on one H100.", "rev-vdW-DF2 points that relax a cluster, with the search for lower states, in the DFT code (85 atoms): 24 s on one H100.", "r²SCAN+rVV10 single point of a clean slab, with the search for lower states, in the DFT code (84 atoms): 144 s on 16 vCPUs (AMD EPYC 9755).", "r²SCAN+rVV10 states of a free atom in the DFT code (1 atoms): 152 s on 8 vCPUs (AMD EPYC).", "r²SCAN+rVV10 relaxation of a bulk metal in the DFT code, 2 runs (1 to 2 atoms): 13 to 14 s each on 8 vCPUs (AMD EPYC).", "r²SCAN+rVV10 single point of a clean slab, for its band edges, in the DFT code (84 atoms): 19 s on 32 vCPUs (AMD EPYC).", "PBEsol single point of a clean slab, with the search for lower states, in the DFT code (84 atoms): 36 s on 16 vCPUs (AMD EPYC).", "PBEsol states of a free atom in the DFT code (1 atoms): 52 s on 8 vCPUs (AMD EPYC).", "PBEsol relaxation of a bulk metal in the DFT code, 2 runs (1 to 2 atoms): 7 to 13 s each on 8 vCPUs (AMD EPYC).", "rev-vdW-DF2 single point of a clean slab, with the search for lower states, in the DFT code (84 atoms): 111 s on 16 vCPUs (Intel Xeon).", "rev-vdW-DF2 states of a free atom in the DFT code (1 atoms): 67 s on 8 vCPUs (AMD EPYC).", "rev-vdW-DF2 relaxation of a bulk metal in the DFT code, 2 runs (1 to 2 atoms): 10 to 15 s each on 8 vCPUs (AMD EPYC).", "HSE06+D3(BJ) single point of a clean slab, with the search for lower states, in the DFT code (84 atoms): 672 s on 32 vCPUs (AMD EPYC).", "HSE06+D3(BJ) states of a free atom in the DFT code (1 atoms): 136 s on 8 vCPUs (AMD EPYC).", "HSE06+D3(BJ) single point of a clean slab, for its band edges, in the DFT code (84 atoms): 44 s on 32 vCPUs (AMD EPYC 9755)."]}